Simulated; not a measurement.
{"property": "wetting of a surface by a metal: the energies of its first pseudomorphic layers", "metal": "Pt", "substrate": "Os(0001)", "series": ["Whole layers on Os(0001), by the metal", "Whole layers of Pt, by the substrate"], "slab": "The slab was cut from the bulk crystal, and its lowest 2 atoms are held. Its cell has 8 atoms.", "method": "Plane-wave PAW DFT, with a dipole correction, a 17×17 k-mesh and 0.15 eV of Gaussian smearing, from which the energies are extrapolated to none. r²SCAN+rVV10 (cutoff 570 eV) chose the structures. PBEsol (420 eV), rev-vdW-DF2 (420 eV) and RPBE (420 eV) relaxed those again wherever they give a value, with no wider search. Each of these has its own lattice constant, with r²SCAN+rVV10's c/a. In the DFT code each final energy had a search for lower electronic states with collinear spins, which doesn't try every magnetic order. There is no spin–orbit, zero-point or thermal term, and no vibrations were calculated. The free atom is in each method's lowest state, which needn't be the real atom's.", "search": "Each layer has one atom in the face's smallest cell. It was relaxed from each deep hollow of the best stack so far. Each method then relaxed the best again from a shifted start with no symmetry, while the other places may be saddles. The buried layer began as the first, with its atom and the substrate's top one swapped. The face's smallest cell allows nothing with a longer period, such as a slightly denser or looser layer, a dislocation, a ripple, or an alloy or antiferromagnetic order within a layer, any of which could lie lower. The clean face is unreconstructed too, which favours wetting where the real one reconstructs.", "definitions": "A layer's energy is the best stack's with it less the best without it, for each atom, over the unstrained bulk metal. If the first is negative, a whole layer is lower than large islands on this bare surface, so the metal wets it in equilibrium. If it's positive, this pseudomorphic layer alone doesn't wet.", "known_errors": "This method missed our own mark against measurements. In r²SCAN+rVV10 the first layer's sign gave the observed growth in 29 of 35 pairs, and wrongly said 'wets' in 1 and 'does not wet' in 5, while guessing that metals alone are wetted gets 29. Most of the latter misses are cobalt's. Real growth needn't be in equilibrium, and no nitride or carbide was among those pairs. On twelve of their own faces, metals' layers, which should be zero, were within 0.04 eV of it (about 1% of their cohesive energies). The smallest cell can hold a layer that isn't stable. Growing a stack layer by layer can miss a lower one. ", "doubts": ["Some of these results are doubtful; see the notes after them."], "layers'_energies_over_the_bulk_metal_eV": {"layer 1": {"r²SCAN+rVV10": -0.66, "PBEsol": -0.67, "rev-vdW-DF2": -0.65, "RPBE": -0.66}, "layer 2": {"r²SCAN+rVV10": -0.01, "PBEsol": -0.01, "rev-vdW-DF2": 0.0, "RPBE": 0.0}, "layer 3": {"r²SCAN+rVV10": 0.08, "PBEsol": 0.08, "rev-vdW-DF2": 0.08, "RPBE": 0.08}}, "agreement_on_the_sign": {"layer 1": "all 4 methods agree", "layer 2": "too close to tell, as a value is within 0.04 eV of zero", "layer 3": "all 4 methods agree"}, "first_layer's_change_of_the_surface_energy_J_per_m2": {"r²SCAN+rVV10": -1.64, "PBEsol": -1.66, "rev-vdW-DF2": -1.6, "RPBE": -1.61}, "first_layer's_binding_against_free_atoms_eV": {"r²SCAN+rVV10": 6.77, "PBEsol": 7.08, "rev-vdW-DF2": 6.56, "RPBE": 5.49}, "first_layer_buried_under_the_substrate's_top_layer_over_lying_on_it_eV": {"r²SCAN+rVV10": 1.19, "PBEsol": 1.14, "rev-vdW-DF2": 1.13, "RPBE": 1.16}, "free_atom's_unpaired_electrons": {"r²SCAN+rVV10": 2.0, "PBEsol": 2.0, "rev-vdW-DF2": 2.0, "RPBE": 2.0}, "bulk_metal_cohesive_energy_eV": {"r²SCAN+rVV10": 6.11, "PBEsol": 6.41, "rev-vdW-DF2": 5.9, "RPBE": 4.83}, "in_r²SCAN+rVV10": {"surface_cell_ang": [[2.731, 0.0], [1.365, 2.365]], "bulk_metal": "fcc, with a = 3.926 Å", "principal_strains_of_the_layers_percent": {"against its own fcc (111)": [-1.6, -1.6]}, "clean_slab": {"work_function_eV": 5.43}, "with 1 layer": {"neighbours_beneath_from_the_first_layer_up": ["3 Os at 2.79 Å"], "top_layer's_other_places_over_this_one_eV": {"3 Os at 2.77 Å, and straight above Os at a depth of 4.36 Å": 0.01}, "bader_charges_from_the_first_layer_up_e": [-0.18], "Hirshfeld_moments_from_the_first_layer_up_muB": [0.0], "top_layer's_d_band_centre_within_-10_to_8_eV_of_the_Fermi_level_eV": -2.77, "work_function_eV": 5.37, "atoms_ang": ["Os 0.000 0.000 2.000", "Os 2.731 1.577 4.155", "Os 0.000 0.000 6.300", "Os 2.731 1.577 8.469", "Os 0.000 0.000 10.609", "Os 2.731 1.577 12.774", "Os 0.000 0.001 14.935", "Os 2.731 1.577 17.017", "Pt 5.461 3.155 19.319"]}, "with 2 layers": {"neighbours_beneath_from_the_first_layer_up": ["3 Os at 2.74 Å", "3 Pt at 2.83 Å, and straight above Os at a depth of 6.72 Å"], "top_layer's_other_places_over_this_one_eV": {"3 Pt at 2.86 Å, and straight above Os at a depth of 4.64 Å": 0.07}, "bader_charges_from_the_first_layer_up_e": [-0.08, -0.08], "Hirshfeld_moments_from_the_first_layer_up_muB": [0.0, 0.0], "top_layer's_d_band_centre_within_-10_to_8_eV_of_the_Fermi_level_eV": -2.35, "work_function_eV": 5.83, "atoms_ang": ["Os 0.000 0.000 2.000", "Os 2.731 1.577 4.155", "Os 0.000 0.000 6.299", "Os 2.731 1.577 8.470", "Os 0.000 0.000 10.615", "Os 2.731 1.577 12.772", "Os 0.000 0.000 14.929", "Os 2.731 1.577 17.046", "Pt 5.461 3.153 19.292", "Pt 8.192 4.729 21.644"]}, "with 3 layers": {"neighbours_beneath_from_the_first_layer_up": ["3 Os at 2.76 Å", "1 Pt at 2.81 Å and 2 Pt at 2.82 Å, and straight above Os at a depth of 6.71 Å", "1 Pt at 2.82 Å and 2 Pt at 2.83 Å, and straight above Os at a depth of 6.94 Å"], "top_layer's_other_places_over_this_one_eV": {"2 Pt at 2.84 Å and 1 Pt at 2.85 Å, and straight above Pt at a depth of 4.71 Å": 0.06}, "bader_charges_from_the_first_layer_up_e": [-0.12, 0.01, -0.05], "Hirshfeld_moments_from_the_first_layer_up_muB": [0.0, 0.0, 0.0], "top_layer's_d_band_centre_within_-10_to_8_eV_of_the_Fermi_level_eV": -2.32, "work_function_eV": 5.89, "atoms_ang": ["Os 0.000 0.000 2.000", "Os 2.731 1.577 4.155", "Os 0.000 0.000 6.298", "Os 2.731 1.576 8.467", "Os 0.000 0.000 10.613", "Os 2.731 1.576 12.770", "Os 0.000 0.000 14.926", "Os 2.731 1.577 17.038", "Pt 5.461 3.154 19.304", "Pt 8.192 4.728 21.636", "Pt 10.923 6.298 23.979"]}, "with the buried layer": {"top_atoms_ang": ["Os 2.731 1.578 12.767", "Os 0.000 0.002 14.881", "Pt 2.731 1.580 17.165", "Os 5.461 3.156 19.359"]}}, "notes_on_the_results": {"doubts": ["The program questioned the state or energy of the free atom in PBEsol (fractionally_occupied_shell) and the free atom in rev-vdW-DF2 (fractionally_occupied_shell)."]}, "run_times": ["r²SCAN+rVV10 relaxation of a bulk metal in the DFT code, 2 runs (1 to 2 atoms): 10 to 18 s each on 8 vCPUs (AMD EPYC).", "r²SCAN+rVV10 relaxation of a clean slab (8 atoms): 87 s on 16 vCPUs (AMD EPYC).", "r²SCAN+rVV10 relaxation of whole layers, with the search for lower states, in the DFT code, 8 runs (9 to 11 atoms): 201 to 365 s each on 8 vCPUs (AMD EPYC).", "r²SCAN+rVV10 relaxation of whole layers from a shifted start, with no symmetry, in the DFT code, 4 runs (9 to 11 atoms): 81 to 141 s each on 8 vCPUs (AMD EPYC).", "PBEsol relaxation of a bulk metal in the DFT code, 2 runs (1 to 2 atoms): 7 to 9 s each on 8 vCPUs (AMD EPYC).", "PBEsol relaxation of a clean slab (8 atoms): 6 s on 16 vCPUs (AMD EPYC).", "PBEsol relaxation of whole layers, with the search for lower states, in the DFT code, 4 runs (9 to 11 atoms): 62 to 223 s each on 8 vCPUs (AMD EPYC).", "PBEsol relaxation of whole layers from a shifted start, with no symmetry, in the DFT code, 4 runs (9 to 11 atoms): 52 to 104 s each on 8 vCPUs (AMD EPYC).", "rev-vdW-DF2 relaxation of a bulk metal in the DFT code, 2 runs (1 to 2 atoms): 9 to 17 s each on 8 vCPUs (AMD EPYC).", "rev-vdW-DF2 relaxation of a clean slab (8 atoms): 6 s on 16 vCPUs (AMD EPYC).", "rev-vdW-DF2 relaxation of whole layers, with the search for lower states, in the DFT code, 4 runs (9 to 11 atoms): 67 to 180 s each on 8 vCPUs (AMD EPYC).", "rev-vdW-DF2 relaxation of whole layers from a shifted start, with no symmetry, in the DFT code, 4 runs (9 to 11 atoms): 37 to 104 s each on 8 vCPUs (AMD EPYC).", "RPBE relaxation of a bulk metal in the DFT code, 2 runs (1 to 2 atoms): 8 to 9 s each on 8 vCPUs (AMD EPYC).", "RPBE relaxation of a clean slab (8 atoms): 6 s on 16 vCPUs (AMD EPYC).", "RPBE relaxation of whole layers, with the search for lower states, in the DFT code, 4 runs (9 to 11 atoms): 69 to 189 s each on 8 vCPUs (AMD EPYC).", "RPBE relaxation of whole layers from a shifted start, with no symmetry, in the DFT code, 4 runs (9 to 11 atoms): 35 to 99 s each on 8 vCPUs (AMD EPYC).", "r²SCAN+rVV10 single point of a clean slab, with the search for lower states, in the DFT code (8 atoms): 70 s on 16 vCPUs (AMD EPYC).", "r²SCAN+rVV10 states of a free atom in the DFT code (1 atoms): 323 s on 8 vCPUs (AMD EPYC).", "PBEsol single point of a clean slab, with the search for lower states, in the DFT code (8 atoms): 37 s on 16 vCPUs (AMD EPYC).", "PBEsol states of a free atom in the DFT code (1 atoms): 16 s on 8 vCPUs (AMD EPYC).", "rev-vdW-DF2 single point of a clean slab, with the search for lower states, in the DFT code (8 atoms): 38 s on 16 vCPUs (AMD EPYC).", "rev-vdW-DF2 states of a free atom in the DFT code (1 atoms): 41 s on 8 vCPUs (AMD EPYC).", "RPBE single point of a clean slab, with the search for lower states, in the DFT code (8 atoms): 37 s on 16 vCPUs (AMD EPYC).", "RPBE states of a free atom in the DFT code (1 atoms): 24 s on 8 vCPUs (AMD EPYC)."]}